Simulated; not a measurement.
{"formula": "CmSb3O9", "space_group": "Cmcm", "property": "effective masses", "method": {"name": "r²SCAN without spin–orbit coupling or phonons, as the bare bands' conductivity masses, averaged over each edge's carriers at 300 K", "program": "The DFT code and BoltzTraP2 26.3.1", "known_error": "We have no test on magnets or on f bands, whose masses depend strongly on the functional."}, "notes": ["A carrier's mass is the harmonic mean over directions.", "The distance to the next band is the least at one k-point, among the states within 0.1 eV of the edge.", "The moments are held in their order, which a real crystal may have lost at 300 K. Another order, even of nearly the same energy, can halve or double a heavy mass.", "Values are capped at 50 mₑ. A heavier mass is only rough, and the interpolation's noise can make it far too light.", "In reality an actinide's 5f bands are much changed by spin–orbit coupling and by correlation, which are left out, so the figures for any edge that is made of them are only a rough guide.", "Coordinates of k are in the reciprocal axes of the conventional cell.", "The remaining notes are on the crystal's structure and ground state.", "Nearly all the compounds of Cm from which the hull is built are copies of like elements' compounds, so a missing competing phase is likelier than usual.", "The gap in r²SCAN is typically 20 to 30% too narrow, by our tests.", "r²SCAN can choose the wrong magnetic order, or give one to a crystal that really has none."], "caution": "The crystal's structure or ground state is in some doubt; see the notes after the results.", "values": {"electron_mass_mₑ": 0.34, "electron_masses_by_direction_mₑ": {"along a": 0.34, "along c": 0.35, "along b": 0.35}, "electron_density_of_states_mass_mₑ": 0.34, "effective_density_of_conduction_states_at_300_K_per_cm3": 4.9e+18, "conduction_bottom_at": "Γ", "distance_to_the_next_conduction_band_of_its_spin_eV": 1.21, "hole_mass_mₑ": 2.4, "hole_masses_by_direction_mₑ": {"along b": 1.6, "along a": 1.7, "along c": "over 50"}, "hole_density_of_states_mass_mₑ": 3.7, "effective_density_of_valence_states_at_300_K_per_cm3": 1.8e+20, "valence_top_at": "zone-boundary point k = (0, 0, 0.5)", "distance_to_the_next_valence_band_of_its_spin_eV": 0.02}, "structure": {"cell": {"a": 6.561, "b": 8.837, "c": 11.656}, "sites": [["Cm", "4c", 0, 0.2525, 0.25], ["Sb", "4a", 0, 0, 0], ["Sb", "8f", 0, 0.3781, 0.5925], ["O", "4c", 0, 0.5533, 0.25], ["O", "8f", 0, 0.1629, 0.6173], ["O", "8f", 0, 0.3945, 0.0745], ["O", "16h", 0.1953, 0.1135, 0.1008]], "relaxed_in": "r²SCAN", "starting_structure": "a guess, made by putting other elements into another crystal's structure, with its cell estimated from like compounds, by learned potentials and a fit to DFT's volumes"}, "ground_state": {"method": "r²SCAN", "program": "dft", "energy_above_hull_meV_per_atom": 0, "magnetic_order": "antiferromagnetic", "kind_of_order_is_decided_in_this_method": false}, "notes_on_the_results": {"notes": ["The valence band comes within 0.02 eV of its top at Γ too.", "Holes, whose edge lies at the zone-boundary point k = (0, 0, 0.5): 1.57 mₑ along b, 1.67 along a and 300 along c, with a harmonic mean of 2.42. Their band comes within 0.02 eV of that edge at Γ, where the gap counts as direct. Their density-of-states mass, with all bands and valleys, is 3.68 mₑ. At the edge's own wavevector, the next band of its spin lies 0.03 eV lower. Among the states within 0.1 eV of the edge, that vertical distance falls to about 0.02 eV.", "The remaining notes are on the crystal's structure and ground state.", "The magnetic order is undecided, since the lowest states are too close to rank with confidence.", "The gap depends on the order: in r²SCAN and on the same k-points, another state, with a net moment of 7.0 μB per formula unit, has a gap that is 0.09 eV narrower."]}, "run_times": {"this_property": ["r²SCAN single point with band energies, 7 runs (26 atoms, 144 k-points, spin-polarised): from 99 s (bands at 1 k-point) to 5.9 min (bands at 320 k-points) on 16 vCPUs, summing to 21 min.", "BoltzTraP2, band interpolation and Boltzmann transport (26 atoms, 12 bands, 251 irreducible k-points): 13 s on 4 vCPUs (AMD EPYC).", "Together these used 5.5 vCPU-hours."]}}